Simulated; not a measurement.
{"formula": "BeCN2", "space_group": "I-42d", "property": "lattice thermal conductivity", "of": {"temperature_K": 600}, "method": {"name": "the phonons' Boltzmann equation with three-phonon, four-phonon and isotope scattering, and wave-like tunnelling between branches, on forces from r²SCAN", "program": "The DFT code, phono3py 4.13 and FourPhonon 1.3, with our own scripts for the force constants", "known_error": "In our test of r²SCAN near 300 K on 44 crystals that are bonded in three dimensions, it lay typically 13% above single crystals' measured values and 50% above polycrystals', and one in ten was off by a factor of 2."}, "notes": ["The crystal is taken as perfectly ordered, and any mixing of its elements on one kind of site, as in a solid solution, would usually lower the conductivity, and greatly if their masses differ widely.", "The conductivity is a mean over directions, for the perfect lattice as it is at 0 K, whether or not that survives to this temperature.", "The force constants were fitted to the forces in 86 randomly displaced supercells, with Born charges found by perturbation theory with r²SCAN.", "The strongest bonds set the cubic forces' share, which says little of a loosely held atom.", "The carriers' medians are weighted by the heat that each mode carries, and that of the free path needn't be the product of the other two. These medians follow whichever modes still carry the heat, so more scattering can raise them.", "Branches are counted from the lowest at each wavevector.", "The phonons' mesh has 450 wavevectors, and a listed mode's share of the heat is that of all its equivalent wavevectors together. The modes nearest Γ also stand for the longer waves that the mesh misses, so their shares, and those of the lowest frequencies, depend on the mesh. The four-phonon rates are sampled at random, so the lifetime and share of a mode that is scattered mostly that way can be far off.", "Tunnelling between branches is in the conductivity, and is left out of the shares of the heat and of the medians.", "The grains' walls are taken to scatter every phonon. The values by axis within one grain have the bulk crystal's tunnelling.", "Wavevectors q are in the reciprocal axes of the conventional cell.", "The remaining notes are on the crystal's structure and ground state.", "The gap in r²SCAN is typically 20 to 30% too narrow, by our tests."], "caution": "The crystal's structure or ground state is in some doubt; see the notes after the results.", "structure": {"cell": {"a": 7.723, "c": 5.052}, "sites": [["Be", "8d", 0.0525, 0.25, 0.125], ["C", "8d", 0.5625, 0.25, 0.125], ["N", "16e", 0.0708, 0.6977, 0.3977]], "relaxed_in": "r²SCAN", "starting_structure": "a guess, made by putting other elements into another crystal's structure, and relaxing or resizing it with learned potentials"}, "values": {"conductivity_W_per_m_K": 9.7, "conductivity_by_axis_W_per_m_K": {"a": 8.0, "b": 8.0, "c": 13}, "isotopically_pure_conductivity_W_per_m_K": 9.7, "conductivity_in_100_nm_grains_W_per_m_K": 7.8, "conductivity_by_axis_within_one_100_nm_grain_W_per_m_K": {"a": 6.0, "b": 6.0, "c": 11}, "frequency_below_which_heat_is_carried_in_100_nm_grains_cm-1": {"50%": 155, "90%": 348}, "percent_of_heat_by_the_lowest_three_branches_in_100_nm_grains": 57, "lattice_thermal_diffusivity_mm2_per_s": 2.8, "isochoric_heat_capacity_MJ_per_m3_K": 3.45, "heat_carriers": {"median_free_path_nm": 14, "median_speed_km_per_s": 4.3, "median_lifetime_ps": 3.0, "percent_of_heat_capacity_that_carries_half_the_heat": 1.8}, "frequency_below_which_heat_is_carried_cm-1": {"50%": 130, "90%": 322}, "percent_of_heat_by_frequency_cm-1": {"0 to 50": 6, "50 to 100": 27, "100 to 150": 23, "150 to 200": 14, "200 to 250": 10, "250 to 300": 7, "300 to 350": 5, "350 to 400": 3, "over 400": 4}, "percent_of_heat_by_branch": {"1": 20, "2": 25, "3": 21, "4": 6, "5": 4, "6": 3, "7 to 48": 22}, "modes_that_carry_the_most_heat": [{"branch": 3, "at": "q = (1/5, 0, 0)", "equivalent_wavevectors": 4, "frequency_cm-1": 69, "speed_km_per_s": 7.8, "lifetime_ps": 17, "percent_of_heat": 5.6}, {"branch": 2, "at": "q = (1/5, 0, 1/9)", "equivalent_wavevectors": 8, "frequency_cm-1": 59, "speed_km_per_s": 5.2, "lifetime_ps": 16, "percent_of_heat": 3.7}, {"branch": 3, "at": "q = (1/5, 0, 1/9)", "equivalent_wavevectors": 8, "frequency_cm-1": 117, "speed_km_per_s": 11, "lifetime_ps": 3.5, "percent_of_heat": 3.6}, {"branch": 2, "at": "q = (1/5, 0, 0)", "equivalent_wavevectors": 4, "frequency_cm-1": 43, "speed_km_per_s": 5.1, "lifetime_ps": 17, "percent_of_heat": 2.4}, {"branch": 1, "at": "q = (1/5, 1/5, 0)", "equivalent_wavevectors": 4, "frequency_cm-1": 56, "speed_km_per_s": 4.5, "lifetime_ps": 24, "percent_of_heat": 2.2}, {"branch": 3, "at": "q = (0, 0, 1/9)", "equivalent_wavevectors": 2, "frequency_cm-1": 101, "speed_km_per_s": 13, "lifetime_ps": 6.0, "percent_of_heat": 2.0}, {"branch": 1, "at": "q = (1/5, 1/5, 1/9)", "equivalent_wavevectors": 8, "frequency_cm-1": 65, "speed_km_per_s": 4.5, "lifetime_ps": 13, "percent_of_heat": 2.0}, {"branch": 1, "at": "q = (1/5, 0, 0)", "equivalent_wavevectors": 4, "frequency_cm-1": 39, "speed_km_per_s": 4.3, "lifetime_ps": 19, "percent_of_heat": 1.9}], "heat_capacity_weighted_anharmonic_linewidth_percent_of_frequency": 2.2, "cubic_forces_at_classical_thermal_displacements_percent_of_harmonic": 20, "four_phonon_percent_of_heat_carrying_phonons_scattering": 20, "tunnelling_percent_of_conductivity": 9}, "ground_state": {"method": "r²SCAN", "program": "dft", "energy_above_hull_meV_per_atom": 61, "magnetic_order": "none"}, "notes_on_the_results": {"notes": ["The conductivity would be 27% higher without four-phonon scattering, and unchanged in the relaxation-time approximation.", "Our own correction for the longest sound waves, which phono3py's mesh samples poorly, gives 11% of the conductivity.", "Tunnelling isn't calculated again for the mean values without four-phonon scattering, with one isotope of each element and in grains, but is held at 0.87 W/(m K).", "By the fitted force constants, the lowest optical mode at Γ is 145 cm⁻¹, moving the atoms mostly perpendicular to c, with 61% of its kinetic energy on N, 28% on C and 11% on Be; and the lowest mode of the waves that double the cell, at q = (1/2, 1/2, 0), is 120 cm⁻¹, with 60% of its kinetic energy on N, 25% on C and 15% on Be.", "A separate calculation of its harmonic spectrum, by frozen waves, found no imaginary mode at its own wavevectors.", "The remaining notes are on the crystal's structure and ground state.", "The crystal lies 61 meV per atom above another structure of this formula, one from our own calculations in space group Cmc2_1."]}, "run_times": {"this_property": ["Drawing of randomly displaced supercells: 3 s on 4 vCPUs (AMD EPYC).", "r²SCAN single point, 60 runs: from 6 s (48 atoms, 4 k-points) to 16 s (80 atoms, 4 k-points) on 4 vCPUs (AMD EPYC), summing to 10 min.", "r²SCAN single point, 30 runs: from 6 s (64 atoms, 2×2×2 k-mesh) to 11 s (80 atoms, 6 k-points) on 16 vCPUs (AMD EPYC), summing to 3.9 min.", "r²SCAN DFPT permittivity and Born charges with their ground state (16 atoms, 81 k-points, further k-points of its own for the field's response): 10 s on 16 vCPUs (AMD EPYC).", "phono3py and FourPhonon, phonon Boltzmann transport with three-phonon scattering and randomly sampled four-phonon processes, after a fit of force constants to given forces (16 atoms, 450 three-phonon q-points): 4.2 min on 16 vCPUs (AMD EPYC).", "Together these used 2.9 vCPU-hours."]}}